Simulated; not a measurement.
{"title": "Ordered monolayers of R–SH (R = biphenyl-4-yl) on bare α-Al₂O₃(0001)", "method": "Plane-wave PAW DFT in VASP 6.6.1, at 0 K with no vibrations. rev-vdW-DF2 relaxed the structures, and r²SCAN+rVV10, optB88-vdW and BEEF-vdW are single points on those. The three vdW-DFs use VASP's recommended PAW datasets at 500 eV, and r²SCAN+rVV10 harder ones at 600 eV. The single points have real-space projectors, a dipole correction and on a metal a finer mesh of k-points than the relaxations. Smearing is Gaussian, of 0.15 eV on a metal and otherwise 0.03, and energies are extrapolated to none. At each density, rigid molecules with extended chains were packed from random starts, the learned potential PET-MAD-S with D3 relaxed and varied the best of those, and DFT relaxed the lowest few. The free molecule is the lowest of up to four conformers, with its chain extended. A second search on the potential began from the lowest arrangements of the heads and their protons that it had found with ethyl tails.", "known_errors": "This kind of calculation missed our marks against measured monolayers, each of which was compared at its measured density, or else at the one with the lowest energy per molecule. For 33 layers the change of work function was off by 0.5 to 0.6 eV (69 to 87%, by the functional), mostly too negative, which is about as poor as guessing one value. Only 8 of those were measured from a clean face, and there rev-vdW-DF2 was off by 0.4 eV (56%). The tilts of 22 were off by 23° (109%), mostly too large. The thicknesses of 13 were off by 18%, and the densities of 18 by 19%, both mostly too small. The energies are unchecked. A second, harder search of 55 random layers found a packing over 0.1 eV lower for 3 of them, by up to 0.3 eV (16%). It moved their changes of work function, which depend strongly on the packing, by about 0.14 eV (12%) on average, and by up to 1.6 eV. Finer k-points moved 16 layers' energies by at most 0.02 eV (0.3% on average). The layer is a perfect crystal with at most three molecules in its cell, on a flat face. So small a cell can space the heads unevenly, which overstates a layer's crowding. A real layer has disordered chains, domains and pinholes, and may rebuild the face, as thiolates do on Cu, Ag and Au by binding adatoms. The search started from the stated form of the head, with acidic protons free to move, so another form may be lower. No barrier to forming the layer, or to its falling apart, was calculated. The energies leave out the entropy that a gas loses on binding, and any solvent, so they don't by themselves say which density forms. ", "face": {"name": "bare α-Al₂O₃(0001)", "made": "The slab was cut from the bulk crystal, with 4 Al–O₃–Al layers, of which the lowest is held. Its back is bare and relaxed. It keeps the lattice constants of r²SCAN+rVV10, and was relaxed again in each layer's own cell."}, "molecule": {"formula": "C₁₂H₁₀S", "smiles": "Sc1ccc(cc1)c1ccccc1", "R": "biphenyl-4-yl"}, "equation": "R–SH → RS* + H*", "notation": "* marks what is on the face, and a negative energy is downhill from the clean face and the gas. The H* is on one of the face's anions. A tilt is from the face's normal, and the thickness runs from the clean face's highest atom to each molecule's highest, both other than H, and is averaged over the cell's molecules. The change of work function is that of the vacuum level over the face, against that under the slab. It leaves out band bending.", "layers": [{"molecules_per_nm²": 5.11, "area_per_molecule_Å²": 19.6, "molecules_in_the_cell": 2, "k_points": "2×4", "energy_of_the_equation_per_molecule_eV": {"rev-vdW-DF2": -1.86, "r²SCAN+rVV10": -2.0, "optB88-vdW": -2.21, "BEEF-vdW": -1.23}, "energy_per_area_in_rev-vdW-DF2_eV_per_nm²": -9.5, "change_of_work_function_eV": {"rev-vdW-DF2": 0.56, "r²SCAN+rVV10": 0.66, "optB88-vdW": 0.58, "BEEF-vdW": 0.69}, "tilt_of_each_tail_degrees": [19, 19], "thickness_Å": 10.8, "each_molecule's_bonds_to_the_face_Å": ["S–Al 2.23", "S–Al 2.23"], "packings_relaxed_with_the_potential": 403, "DFT's_other_packings_above_it_eV_per_molecule": [0.04, 0.08]}, {"molecules_per_nm²": 3.41, "area_per_molecule_Å²": 29.3, "molecules_in_the_cell": 2, "k_points": "2×4", "energy_of_the_equation_per_molecule_eV": {"rev-vdW-DF2": -1.96, "r²SCAN+rVV10": -2.08, "optB88-vdW": -2.3, "BEEF-vdW": -1.56}, "energy_per_area_in_rev-vdW-DF2_eV_per_nm²": -6.7, "change_of_work_function_eV": {"rev-vdW-DF2": 0.58, "r²SCAN+rVV10": 0.68, "optB88-vdW": 0.59, "BEEF-vdW": 0.69}, "tilt_of_each_tail_degrees": [39, 59], "thickness_Å": 8.5, "each_molecule's_bonds_to_the_face_Å": ["S–Al 2.23", "S–Al 2.22"], "packings_relaxed_with_the_potential": 391, "DFT's_other_packings_above_it_eV_per_molecule": [0.12, 0.14, 0.15]}, {"molecules_per_nm²": 2.56, "area_per_molecule_Å²": 39.1, "molecules_in_the_cell": 1, "k_points": "2×4", "energy_of_the_equation_per_molecule_eV": {"rev-vdW-DF2": -1.88, "r²SCAN+rVV10": -2.01, "optB88-vdW": -2.21, "BEEF-vdW": -1.32}, "energy_per_area_in_rev-vdW-DF2_eV_per_nm²": -4.8, "change_of_work_function_eV": {"rev-vdW-DF2": -0.56, "r²SCAN+rVV10": -0.53, "optB88-vdW": -0.57, "BEEF-vdW": -0.52}, "tilt_of_each_tail_degrees": [62], "thickness_Å": 6.3, "each_molecule's_bonds_to_the_face_Å": ["S–Al 2.28"], "packings_relaxed_with_the_potential": 170, "DFT's_other_packings_above_it_eV_per_molecule": [0.14, 0.15]}], "between_the_densities": {"molecules_per_nm²_with_the_lowest_energy_per_molecule": {"rev-vdW-DF2": 3.41, "r²SCAN+rVV10": 3.41, "optB88-vdW": 3.41, "BEEF-vdW": 3.41}, "one_density_is_within_0.05_eV_of_the_lowest_in_every_method": true, "energy_of_each_added_molecule_eV": {"from 2.56 to 3.41 per nm²": {"rev-vdW-DF2": -2.2, "r²SCAN+rVV10": -2.3, "optB88-vdW": -2.6, "BEEF-vdW": -2.3}, "from 3.41 to 5.11 per nm²": {"rev-vdW-DF2": -1.7, "r²SCAN+rVV10": -1.8, "optB88-vdW": -2.0, "BEEF-vdW": -0.6}}, "note": "An added molecule's energy is a small difference between two layers, which magnifies their errors several times."}, "structure_of_one_layer": {"molecules_per_nm²": 5.11, "cell_Å": [[2.695, 7.779, 0.0], [-4.491, 1.556, 0.0], [0.0, 0.0, 36.0]], "atoms_Å": ["Al -4.49 1.56 1.00 held", "O -1.57 0.59 1.14 held", "O -0.62 3.01 1.14 held", "O -3.19 2.62 1.14 held", "Al -3.59 4.15 2.00 held", "Al -1.80 2.07 2.30", "O 0.61 4.04 3.29", "O -0.22 1.62 3.30", "O -2.19 3.66 3.31", "Al 0.01 0.00 4.18", "Al 0.90 2.59 4.64", "O -0.60 3.24 5.52", "O -3.40 2.48 5.51", "O 1.27 8.29 5.49", "Al -1.78 2.11 6.43", "Al -0.10 0.00 6.79", "O -2.16 3.54 7.55", "O -3.08 1.06 7.90", "O -0.47 1.53 7.65", "Al 0.85 2.44 8.36", "Al -0.90 4.67 1.00 held", "O -2.47 5.26 1.14 held", "O -1.52 7.68 1.14 held", "O 0.40 5.74 1.14 held", "Al 0.00 7.26 2.00 held", "Al -2.69 6.74 2.30", "O -0.29 8.71 3.29", "O -1.12 6.29 3.30", "O 1.40 6.78 3.31", "Al -0.89 4.67 4.18", "Al -0.00 7.25 4.64", "O -1.50 7.91 5.52", "O 0.20 5.60 5.51", "O -2.32 5.18 5.49", "Al 1.81 5.22 6.43", "Al -0.99 4.67 6.79", "O 1.43 6.65 7.55", "O 0.51 4.18 7.90", "O -1.37 6.20 7.66", "Al -0.05 7.10 8.37", "S -1.83 -1.32 10.30", "C -2.64 -1.16 11.87", "C -3.94 -1.55 12.20", "C -4.39 -1.45 13.51", "C -3.57 -0.95 14.55", "C -2.26 -0.57 14.20", "C -1.81 -0.67 12.89", "C -4.05 -0.84 15.95", "C -3.20 -0.35 16.97", "C -3.62 -0.27 18.30", "C -4.91 -0.66 18.65", "C -5.77 -1.13 17.65", "C -5.35 -1.21 16.33", "H -4.60 -1.96 11.43", "H -5.41 -1.77 13.72", "H -1.57 -0.19 14.95", "H -0.79 -0.36 12.65", "H -2.19 -0.04 16.74", "H -2.93 0.10 19.05", "H -5.25 -0.60 19.69", "H -6.79 -1.43 17.91", "H -6.06 -1.59 15.58", "S 1.76 1.76 10.28", "C 0.93 1.89 11.84", "C 0.14 2.98 12.22", "C -0.31 3.09 13.54", "C 0.01 2.13 14.52", "C 0.81 1.05 14.11", "C 1.25 0.92 12.80", "C -0.46 2.26 15.93", "C -0.09 1.33 16.91", "C -0.47 1.47 18.24", "C -1.26 2.55 18.63", "C -1.65 3.48 17.67", "C -1.26 3.34 16.34", "H -0.11 3.76 11.50", "H -0.92 3.96 13.79", "H 1.10 0.27 14.82", "H 1.87 0.06 12.52", "H 0.53 0.47 16.65", "H -0.15 0.72 18.97", "H -1.56 2.68 19.68", "H -2.27 4.34 17.95", "H -1.59 4.09 15.62", "H -2.95 1.64 8.72", "H 0.64 4.76 8.71"]}, "run_times": ["rev-vdW-DF2 relaxation of a molecule in VASP, with the learned potential PET-MAD-S choosing the steps (23 atoms): 359 s on 32 vCPUs (AMD EPYC).", "single points of a molecule in VASP, in rev-vdW-DF2, optB88-vdW, BEEF-vdW (23 atoms): 350 s on 32 vCPUs (AMD EPYC).", "single points of a molecule in VASP, in r²SCAN+rVV10 (23 atoms): 216 s on 32 vCPUs (Intel Xeon).", "search over packings with the learned potential PET-MAD-S and D3, 13 runs (58 to 106 atoms): 277 to 1,178 s each on 32 vCPUs (AMD EPYC, Intel Xeon).", "rev-vdW-DF2 relaxation in VASP, with the learned potential PET-MAD-S choosing the steps, 13 runs (60 to 106 atoms): 563 to 1,408 s each on 32 vCPUs (AMD EPYC, Intel Xeon).", "rev-vdW-DF2 relaxation in VASP, with the learned potential PET-MAD-S choosing the steps, 3 runs (40 atoms): 497 to 689 s each on 16 vCPUs (AMD EPYC, Intel Xeon).", "single points in VASP, in rev-vdW-DF2, optB88-vdW, BEEF-vdW, 4 runs (60 to 106 atoms): 605 to 930 s each on 32 vCPUs (AMD EPYC).", "single points in VASP, in r²SCAN+rVV10, 5 runs (40 to 106 atoms): 466 to 1,461 s each on 32 vCPUs (AMD EPYC, Intel Xeon).", "single points in VASP, in rev-vdW-DF2, with spin, 3 runs (63 to 106 atoms): 492 to 826 s each on 32 vCPUs (AMD EPYC).", "single points in VASP, in rev-vdW-DF2, optB88-vdW, BEEF-vdW (40 atoms): 741 s on 16 vCPUs (AMD EPYC).", "search over packings with the learned potential PET-MAD-S and D3, 6 runs (49 to 63 atoms): 164 to 510 s each on 16 vCPUs (AMD EPYC, Intel Xeon)."]}